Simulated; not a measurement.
{"formula": "HfRuSi2", "space_group": "Immm", "property": "orbital make-up of the electronic states", "method": {"name": "r²SCAN, with Löwdin's projections of the states", "program": "our DFT code", "known_error": "In our tests on 61 crystals, our DFT code and VASP agreed within 0.05 eV on a centre and 1 point on a share nine times in ten, but another choice of orbitals often changes a share by 10 to 60% of itself, and typically moves a centre by 0.1 eV, or by 0.3 for an early metal's d and 0.7 for a metal's p."}, "notes": ["Our DFT code projects the states on free atoms' orbitals, made orthogonal by Löwdin's method, and our own script averages over energy, so counts and shares are approximate.", "A shell's centre is the mean energy of the middle 80% of its filled states, over all its element's atoms, and its marks are the means around their 10% and 90% points. Its count includes its share of the bonds, so a formally empty shell has one too.", "Energies are from the Fermi level, and states are counted down to −12 eV, or −17 for Hf 5d and Si 3p. A shell may have gaps between its marks, so its centre is a mean and needn't be a level. Weight in a distant band can pull a mark far out, and the centre too.", "Densities of states are of both spins, and are converged to about 5%, except beside narrow peaks and in dips. Those at the Fermi level are averaged over about 0.1 eV, so beside a steep edge they take in its tail.", "The rest of the states lies in shells that aren't named, such as most elements' outer s, or in no orbital, as between the atoms. Most metals' empty p shells aren't projected on, so their neighbours' counts and shares take in part of that weight.", "These states are calculated without spin–orbit coupling, which would split Hf 5d."], "structure": {"cell": {"a": 5.376, "b": 7.769, "c": 17.282}, "sites": [["Hf", "4i", 0, 0, 0.1393], ["Hf", "8l", 0, 0.2584, 0.4054], ["Ru", "4g", 0, 0.2549, 0], ["Ru", "8k", 0.25, 0.25, 0.25], ["Si", "4e", 0.2684, 0, 0], ["Si", "4f", 0.277, 0.5, 0], ["Si", "4i", 0, 0, 0.2986], ["Si", "4j", 0.5, 0, 0.2072], ["Si", "8l", 0, 0.3512, 0.138]], "relaxed_in": "r²SCAN", "starting_structure": "a guess, made by putting other elements into another crystal's structure, and relaxing or resizing it with learned potentials"}, "values": {"filled_shells": {"Hf 5d": {"electrons_per_atom": 3.2, "centre_eV": -3.01, "lower_mark_eV": -7.6, "upper_mark_eV": -0.6}, "Ru 4d": {"electrons_per_atom": 7.5, "centre_eV": -3.11, "lower_mark_eV": -6.1, "upper_mark_eV": -0.8}, "Si 3p": {"electrons_per_atom": 2.7, "centre_eV": -4.07, "lower_mark_eV": -8.0, "upper_mark_eV": -1.3}}, "states_at_the_fermi_level_per_eV_per_atom": 0.32, "mean_states_per_eV_per_atom_in_ranges_from_the_fermi_level": {"−1.5 to 0 eV": 0.54, "−0.3 to 0 eV": 0.38, "0 to 0.3 eV": 0.36, "0 to 1.5 eV": 0.4}, "shares_at_the_fermi_level_percent": {"Hf 5d": 38, "Ru 4d": 37, "Si 3p": 17, "the rest": 8}, "states_at_the_fermi_level_per_eV_per_atom_of_its_element": {"Hf 5d": 0.48, "Ru 4d": 0.47, "Si 3p": 0.11}}, "ground_state": {"method": "r²SCAN", "program": "our DFT code", "energy_above_hull_meV_per_atom": 31, "magnetic_order": "none"}, "notes_on_the_results": {"notes": ["Within 1.5 eV of the Fermi level the density of states, per eV and atom and averaged over about 0.1 eV, is highest (0.64) at −0.55 eV. Within 1.5 eV of the Fermi level it is lowest (0.28) at +0.85 eV."]}, "run_times": {"this_property": ["Our DFT code, r²SCAN single point with density of states (24 atoms, 7×7×7 k-mesh, 13×13×13 k-mesh for the density of states): 4.6 min on 16 vCPUs (Intel Xeon)."]}}